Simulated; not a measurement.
{"series": "In clusters on W(110)", "what_changes": "the number of atoms", "about": "These values are gathered from the members' own records, and the series may have further members that aren't given here. A pair of members is compared in the methods that have both. The methods disagree on it if two put it in opposite orders, each by more than any stated margin, and it's otherwise too close to tell if one is within that margin. Signs are counted likewise. A percentage is null where the mean size is within the margin. Agreement between methods doesn't show that they're right.", "quantities": [{"quantity": "binding of the last atom, against a lone adatom, in eV", "methods_and_checks": ["Slab DFT in our DFT code, on the lowest flat and heaped clusters that a search with learned potentials and DFT found. Each semilocal method relaxed those, and any hybrid's or VASP's values are single points. A positive binding is a gain. One that breaks or much stretches a bond of the slab counts as reacted, and is used only where no other was found, or where most clusters react. A cluster is heaped if an atom sits on top of others, or stands over 1.2 Å above one and clearly further from the slab, so an upright one counts. Any other is called flat, and can be tilted, puckered or even three-dimensional. Either may be a saddle. This method missed our own marks against measurements. In r²SCAN+rVV10, dimers' binding on metals had a median error of 47% (0.09 eV; always guessing the measured median gives 34%), too strong in 6 of 14, with the right sign in 10 of 11 changes over 0.1 eV. Lone atoms' binding, nearly all on metals, had a median error of 26% (0.53 eV; always guessing the measured median gives 15%), too strong in 21 of 26, with the right sign in 48 of 62 changes over 0.1 eV. Whether the flat cluster of six is the lower gave the observed wetting in 50 of 59 pairs, and wrongly said 'wets' in 9 and 'does not wet' in 0, while guessing that metals alone are wetted gets 50. No nitride, silica or passivated face was among these. The search can miss a form's lowest cluster, and the slab, its mesh or a sheet's cell can be too small. A search of twice the effort from another seed, on 25 random pairs whose surface mostly stays intact, ended over 0.1 eV lower for 8 of 129 structures and as much higher for 1 (by at most 1.2 eV, or 11% of that one's binding against free atoms). It found 6 forms that the first hadn't, and missed 3. With a denser mesh (and a metal one layer thicker) or a wider sheet, the binding per atom of 12 clusters of four against free atoms moved by at most 0.09 eV (2%). Heaped less flat moved by at most 0.11 eV (10% of its mean size), but for one case whose new search missed the lowest heap, by 2.0 eV."], "members": [{"member": "2 atoms", "r²SCAN+rVV10": 0.21, "RPBE": 0.12, "PBEsol": 0.24}, {"member": "3 atoms", "r²SCAN+rVV10": 0.28, "RPBE": 0.17, "PBEsol": 0.29}, {"member": "4 atoms", "r²SCAN+rVV10": 0.39, "RPBE": 0.24, "PBEsol": 0.39}, {"member": "5 atoms", "r²SCAN+rVV10": 0.3, "RPBE": 0.2, "PBEsol": 0.32}, {"member": "6 atoms", "note": "Its own record lists doubts.", "r²SCAN+rVV10": 0.4, "RPBE": 0.19, "PBEsol": 0.32}], "agreement": {"margin": 0.05, "all methods": {"on_each_member's_sign": {"agree": 5, "disagree": 0}, "on_each_pair's_order": {"agree": 4, "disagree": 0, "too_close_to_tell": 6}}, "RPBE against r²SCAN+rVV10": {"on_each_member's_sign": {"agree": 5, "disagree": 0}, "on_each_pair's_order": {"agree": 4, "disagree": 0, "too_close_to_tell": 6}, "mean_difference": -0.132, "mean_absolute_difference_as_percent_of_the_mean_size": 41.8, "mean_absolute_difference_in_changes_between_members_as_percent_of_their_mean_size": 59.2}, "PBEsol against r²SCAN+rVV10": {"on_each_member's_sign": {"agree": 5, "disagree": 0}, "on_each_pair's_order": {"agree": 5, "disagree": 0, "too_close_to_tell": 5}, "mean_difference": -0.004, "mean_absolute_difference_as_percent_of_the_mean_size": 8.9, "mean_absolute_difference_in_changes_between_members_as_percent_of_their_mean_size": 49.0}}}, {"quantity": "heaped less flat, for the whole cluster (positive if flat is lower), in eV", "methods_and_checks": ["Slab DFT in our DFT code, on the lowest flat and heaped clusters that a search with learned potentials and DFT found. Each semilocal method relaxed those, and any hybrid's or VASP's values are single points. A positive binding is a gain. One that breaks or much stretches a bond of the slab counts as reacted, and is used only where no other was found, or where most clusters react. A cluster is heaped if an atom sits on top of others, or stands over 1.2 Å above one and clearly further from the slab, so an upright one counts. Any other is called flat, and can be tilted, puckered or even three-dimensional. Either may be a saddle. This method missed our own marks against measurements. In r²SCAN+rVV10, dimers' binding on metals had a median error of 47% (0.09 eV; always guessing the measured median gives 34%), too strong in 6 of 14, with the right sign in 10 of 11 changes over 0.1 eV. Lone atoms' binding, nearly all on metals, had a median error of 26% (0.53 eV; always guessing the measured median gives 15%), too strong in 21 of 26, with the right sign in 48 of 62 changes over 0.1 eV. Whether the flat cluster of six is the lower gave the observed wetting in 50 of 59 pairs, and wrongly said 'wets' in 9 and 'does not wet' in 0, while guessing that metals alone are wetted gets 50. No nitride, silica or passivated face was among these. The search can miss a form's lowest cluster, and the slab, its mesh or a sheet's cell can be too small. A search of twice the effort from another seed, on 25 random pairs whose surface mostly stays intact, ended over 0.1 eV lower for 8 of 129 structures and as much higher for 1 (by at most 1.2 eV, or 11% of that one's binding against free atoms). It found 6 forms that the first hadn't, and missed 3. With a denser mesh (and a metal one layer thicker) or a wider sheet, the binding per atom of 12 clusters of four against free atoms moved by at most 0.09 eV (2%). Heaped less flat moved by at most 0.11 eV (10% of its mean size), but for one case whose new search missed the lowest heap, by 2.0 eV."], "members": [{"member": "3 atoms", "r²SCAN+rVV10": 1.36, "RPBE": 0.95, "PBEsol": 1.34}, {"member": "4 atoms", "r²SCAN+rVV10": 1.15, "RPBE": 0.77, "PBEsol": 1.07}, {"member": "5 atoms", "r²SCAN+rVV10": 0.96, "RPBE": 0.68, "PBEsol": 0.91}, {"member": "6 atoms", "note": "Its own record lists doubts.", "r²SCAN+rVV10": 1.21, "RPBE": 0.76, "PBEsol": 1.08}], "agreement": {"margin": 0.05, "all methods": {"on_each_member's_sign": {"agree": 4, "disagree": 0}, "on_each_pair's_order": {"agree": 5, "disagree": 0, "too_close_to_tell": 1}}, "RPBE against r²SCAN+rVV10": {"on_each_member's_sign": {"agree": 4, "disagree": 0}, "on_each_pair's_order": {"agree": 5, "disagree": 0, "too_close_to_tell": 1}, "mean_difference": -0.38, "mean_absolute_difference_as_percent_of_the_mean_size": 32.5, "mean_absolute_difference_in_changes_between_members_as_percent_of_their_mean_size": 42.9}, "PBEsol against r²SCAN+rVV10": {"on_each_member's_sign": {"agree": 4, "disagree": 0}, "on_each_pair's_order": {"agree": 5, "disagree": 0, "too_close_to_tell": 1}, "mean_difference": -0.07, "mean_absolute_difference_as_percent_of_the_mean_size": 6.0, "mean_absolute_difference_in_changes_between_members_as_percent_of_their_mean_size": 28.6}}}]}